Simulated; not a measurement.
{"material": "amorphous Al₄₅Si₃₉Sc₁₆ oxide", "family": "silicate, aluminate and oxynitride glasses", "design": {"Al": 45, "Mg": 0, "Sr": 0, "La": 0, "Y": 0, "Sc": 16, "Ta": 0, "Ti": 0, "nitrogen": 0}, "nominal_atomic_percent": {"Al": 16.7, "Si": 14.47, "Sc": 5.94, "O": 62.89}, "method": "One small cell of this glass, which a learned potential quenched from the melt. r²SCAN in the DFT code relaxed the atoms without spin, in a cell whose volume the potential had set, and HSE06 was run on the result. A gap lies between a cell's highest filled and lowest empty levels at Γ, so tail and defect states count. The formation energy is from the elements' crystals and O₂ and N₂ molecules, with no correction. The quench is many orders of magnitude faster than any real melt's, and the glass has no hydrogen or pores, so a deposited film may be denser or lighter. This composition may crystallise or unmix when it is really melted.", "check_against_measurements": "None of these values has been checked against measurements.", "atoms_in_the_cell": {"Al": 14, "O": 51, "Sc": 4, "Si": 12}, "shows_crystalline_order": false, "formation_energy_ev_per_atom": -3.094, "r2scan_gap_ev": 4.192, "hse06_gap_ev": 5.403, "relaxation": {"converged": true, "steps": 8, "energy_change_ev": -0.104, "largest_force_left_ev_per_angstrom": 0.019}, "structure_from_the_learned_potential": {"cubic_cell_side_angstrom": 10.17, "positions_angstrom": {"Al": [[5.9, 9.888, 1.088], [0.028, 6.29, 4.587], [10.077, 9.573, 7.712], [9.53, 8.57, 10.031], [7.798, 5.235, 2.682], [4.914, 9.354, 6.03], [3.922, 7.461, 2.309], [6.485, 8.206, 3.642], [2.712, 10.129, 0.924], [1.01, 3.447, 4.125], [7.943, 5.593, 6.851], [0.783, 6.636, 7.411], [3.931, 2.101, 4.963], [8.958, 1.756, 9.271]], "O": [[0.957, 4.939, 7.706], [9.399, 0.009, 9.225], [2.932, 9.417, 9.584], [4.221, 8.612, 7.438], [5.947, 2.906, 1.196], [4.568, 4.344, 8.62], [4.002, 6.191, 1.182], [2.182, 2.309, 4.817], [1.164, 3.476, 2.437], [1.571, 7.202, 5.799], [2.56, 2.795, 7.854], [8.174, 7.583, 0.216], [3.786, 0.373, 5.406], [4.7, 2.347, 3.447], [9.397, 6.4, 6.209], [1.424, 3.822, 10.015], [0.581, 7.407, 3.374], [6.177, 9.907, 9.54], [2.432, 7.149, 8.262], [3.578, 6.58, 3.831], [7.569, 9.304, 4.432], [0.345, 8.944, 1.223], [3.527, 3.263, 1.21], [6.311, 6.333, 6.773], [0.981, 9.978, 3.688], [1.649, 9.655, 7.285], [5.324, 8.08, 4.947], [7.483, 1.767, 8.357], [7.506, 4.332, 5.591], [4.356, 0.697, 1.327], [3.759, 5.726, 6.147], [0.023, 2.461, 8.293], [7.277, 5.23, 0.995], [5.478, 8.521, 2.177], [5.888, 6.472, 9.488], [7.616, 3.315, 3.077], [8.173, 5.501, 8.595], [8.616, 2.4, 0.698], [6.997, 0.755, 1.997], [6.72, 6.425, 3.462], [10.112, 7.937, 8.408], [4.599, 3.146, 6.168], [7.453, 1.684, 5.138], [1.492, 5.063, 4.661], [2.669, 8.758, 2.149], [9.233, 10.142, 6.315], [4.85, 1.613, 8.243], [6.458, 10.114, 6.77], [9.23, 5.295, 3.556], [1.757, 1.375, 0.969], [9.715, 2.843, 4.81]], "Sc": [[5.074, 4.86, 0.413], [5.511, 5.933, 5.058], [1.646, 0.455, 5.353], [4.567, 6.435, 7.935]], "Si": [[7.423, 2.274, 1.732], [4.592, 2.231, 1.877], [8.148, 3.102, 4.731], [2.619, 6.175, 5.089], [1.856, 2.964, 1.121], [1.025, 8.738, 2.666], [6.249, 0.778, 8.317], [1.195, 3.542, 8.421], [2.755, 8.74, 8.17], [7.474, 6.243, 9.84], [7.774, 0.179, 5.623], [4.167, 3.024, 7.726]]}}, "structure_relaxed_by_dft": {"cubic_cell_side_angstrom": 10.17, "positions_angstrom": {"Al": [[5.888, 9.888, 1.109], [0.041, 6.297, 4.598], [10.074, 9.571, 7.726], [9.537, 8.58, 10.043], [7.846, 5.243, 2.685], [4.89, 9.354, 6.035], [3.914, 7.452, 2.308], [6.49, 8.178, 3.669], [2.682, 10.139, 0.914], [1.009, 3.482, 4.095], [7.966, 5.559, 6.867], [0.773, 6.626, 7.415], [3.919, 2.105, 4.953], [8.959, 1.763, 9.267]], "O": [[0.944, 4.923, 7.668], [9.388, 0.012, 9.229], [2.899, 9.397, 9.586], [4.205, 8.617, 7.445], [5.952, 2.885, 1.18], [4.537, 4.364, 8.596], [4.037, 6.152, 1.212], [2.176, 2.325, 4.799], [1.181, 3.506, 2.409], [1.556, 7.206, 5.792], [2.551, 2.796, 7.817], [8.181, 7.585, 0.246], [3.767, 0.384, 5.409], [4.674, 2.378, 3.429], [9.394, 6.387, 6.21], [1.421, 3.841, 9.987], [0.562, 7.403, 3.353], [6.169, 9.931, 9.557], [2.423, 7.14, 8.256], [3.557, 6.6, 3.829], [7.591, 9.286, 4.434], [0.353, 8.986, 1.23], [3.536, 3.26, 1.165], [6.316, 6.289, 6.788], [1.002, 9.97, 3.714], [1.641, 9.663, 7.273], [5.335, 8.068, 4.974], [7.478, 1.784, 8.353], [7.52, 4.304, 5.594], [4.346, 0.695, 1.337], [3.774, 5.748, 6.146], [0.015, 2.457, 8.273], [7.282, 5.242, 1.006], [5.492, 8.504, 2.192], [5.897, 6.461, 9.477], [7.633, 3.308, 3.075], [8.201, 5.507, 8.61], [8.611, 2.412, 0.692], [7.012, 0.735, 2.008], [6.751, 6.404, 3.502], [10.108, 7.936, 8.416], [4.607, 3.14, 6.159], [7.471, 1.671, 5.122], [1.509, 5.073, 4.676], [2.665, 8.755, 2.141], [9.229, 10.14, 6.323], [4.848, 1.648, 8.271], [6.436, 10.13, 6.766], [9.267, 5.255, 3.578], [1.742, 1.391, 0.939], [9.739, 2.817, 4.808]], "Sc": [[5.087, 4.843, 0.408], [5.526, 5.876, 5.094], [1.579, 0.514, 5.365], [4.56, 6.42, 7.943]], "Si": [[7.427, 2.265, 1.727], [4.584, 2.238, 1.86], [8.171, 3.088, 4.726], [2.623, 6.197, 5.095], [1.861, 2.985, 1.096], [1.024, 8.734, 2.672], [6.237, 0.808, 8.331], [1.197, 3.539, 8.401], [2.735, 8.735, 8.164], [7.483, 6.247, 9.848], [7.774, 0.171, 5.625], [4.15, 3.034, 7.712]]}}, "run_times": ["a learned potential's quench at 7 K/ps in LAMMPS, 4 melts to a run, 4 runs (399 to 404 atoms): 2,796 to 4,871 s each on 4 vCPUs (AMD EPYC).", "a learned potential's quench of 6 small cells in LAMMPS (78 atoms): 263 s on 4 vCPUs (Intel Xeon).", "r²SCAN relaxation, 6 runs (78 to 81 atoms): 25 to 61 s each on 16 vCPUs (AMD EPYC, Intel Xeon).", "r²SCAN single point, 6 runs (78 to 81 atoms): 5 to 10 s each on 16 vCPUs (AMD EPYC, Intel Xeon).", "HSE06 single point, 6 runs (78 to 81 atoms): 9 to 21 s each on 16 vCPUs (AMD EPYC, Intel Xeon)."]}